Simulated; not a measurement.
{"formula": "La21Cr8C12Sb7", "space_group": "Fm-3m", "property": "magnetic ground state among collinear orders", "method": {"name": "r²SCAN", "program": "dft", "known_error": "On metals of V to Ni other than oxides and halides in our tests, it told rightly whether a magnet has a net moment or is an antiferromagnet in 82 of 96, made strong magnets' net moments 14% too large on average, and gave moments to 13 of 22 that have no magnetic order. Its competing phases and elements may have used any of our builds. Put on one zero, their energies agreed within 0.13 meV per atom in nine of ten, but about one magnetic run in fifty ended in another state."}, "notes": ["The moments are spins alone, and a site's is that within a sphere whose radius is about 0.4 of its atom's shortest bond.", "A label such as La1 counts that element's sites, in the structure's order.", "The values with spin–orbit coupling rest on a further run, with no atom moved and the spins started along c. All the others leave it out.", "The polarisation is averaged over about 0.1 eV.", "Moments that are too large can reverse the polarisation's sign, as they do in iron.", "In our tests r²SCAN made most magnetic metals' net moments too large, a few by over half. A weak moment can be several times too large, and even a large one may not be real."], "caution": "Some of these results are doubtful; see the notes after them.", "structure": {"cell": {"a": 16.569}, "sites": [["La", "4a", 0, 0, 0], ["La", "32f", 0.1351, 0.1351, 0.1351], ["La", "48i", 0.5, 0.1702, 0.1702], ["Cr", "32f", 0.3041, 0.3041, 0.3041], ["C", "48g", 0.1054, 0.25, 0.25], ["Sb", "4b", 0.5, 0.5, 0.5], ["Sb", "24e", 0.2091, 0, 0]], "relaxed_in": "r²SCAN", "starting_structure": "a guess, made by putting other elements into another crystal's structure, and relaxing or resizing it with learned potentials"}, "values": {"magnetic_order": "ferrimagnetic", "kind_of_order_is_decided_in_this_method": false, "net_moment_μB_per_formula_unit": 1.34, "magnetisation_T": 0.014, "site_moments_μB": {"La1": 0.32, "La2": 0.02, "Cr": [1.15, -1.21], "C": [0.11, -0.11]}, "spin_polarisation_at_fermi_level_percent": 27, "with_spin_orbit": {"sizes_of_spin_moments_μB": {"La": {"from": 0.01, "to": 0.33}, "Cr": 1.18}, "net_spin_moment_μB_per_formula_unit": 1.48}, "without_it_on_the_same_k_points": {"sizes_of_spin_moments_μB": {"La": {"from": 0.01, "to": 0.33}, "Cr": 1.18}, "net_spin_moment_μB_per_formula_unit": 1.49}, "list_of_orders": [{"order": "the ground state's order (spins opposed in none of the Cr–Cr pairs at 2.54 Å and all at 6.51 Å)", "energy_meV_per_magnetic_atom": -21}, {"order": "spins opposed in none of the Cr–Cr pairs at 2.54 Å and 2/3 at 6.51 Å", "energy_meV_per_magnetic_atom": -19.6}, {"order": "spins opposed in none of the Cr–Cr pairs at 2.54 Å and 1/3 at 6.51 Å", "energy_meV_per_magnetic_atom": -6.4}, {"order": "spins opposed in 1/4 of the Cr–Cr pairs at 2.54 Å and 3/4 at 6.51 Å", "energy_meV_per_magnetic_atom": -1.7}, {"order": "parallel spins", "energy_meV_per_magnetic_atom": 0}]}, "ground_state": {"method": "r²SCAN", "program": "dft", "energy_above_hull_meV_per_atom": 0}, "notes_on_the_results": {"notes": ["By their coarse meshes of k-points, the list's energies can be several meV off.", "The magnetic order is undecided, since the runs disagree on how the lowest states rank. One of them has opposed spins and no net moment, and the values are for another. Spins are parallel out to 2.54 Å, and opposed in all of the Cr–Cr pairs at 6.49 Å and in all at 6.97 Å.", "This is the lowest state found from 27 collinear starts. The list's distances and energies, per Cr, are from rougher runs with fewer k-points, on the structure relaxed from parallel spins. With the two compared states relaxed and with the full k-points, this state lies 25 meV per Cr below parallel spins. The list leaves out further states, from +8.2 up.", "In its magnetic order, a distortion shifts atoms by up to 0.01 Å, which is averaged out in the structure that is given."]}}